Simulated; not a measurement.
{"formula": "LaCmO2Cl2", "space_group": "P4mm", "property": "altermagnetism and spin splitting", "method": {"name": "r²SCAN", "program": "dft", "known_error": "Its classing of a given order agreed with a second analysis for all 137 antiferromagnets in our tests, so it is as sure as the calculated order and structure."}, "notes": ["In the calculated order, spins are opposed in all of the Cm–Cm pairs at 4.06 Å and in none at 5.74 Å. The real crystal's pattern can be another.", "The values leave out spin–orbit coupling.", "The remaining notes are on the crystal's structure and ground state.", "Nearly all the compounds of Cm from which the hull is built are copies of like elements' compounds, so a missing competing phase is likelier than usual.", "The gap in r²SCAN is typically 20 to 30% too narrow, by our tests.", "With spin–orbit coupling a gap in r²SCAN is usually too narrow, so it needn't be nearer the real one than the gap without.", "r²SCAN can choose the wrong magnetic order, or give one to a crystal that really has none."], "values": {"is_altermagnet": false, "largest_spin_moment_within_a_sphere_μB": 6.39}, "structure": {"cell": {"a": 4.056, "c": 6.883}, "sites": [["La", "1a", 0, 0, 0], ["Cm", "1b", 0.5, 0.5, 0.3493], ["O", "2c", 0.5, 0, 0.1802], ["Cl", "1a", 0, 0, 0.5419], ["Cl", "1b", 0.5, 0.5, 0.8026]], "relaxed_in": "r²SCAN", "starting_structure": "a guess, made by putting other elements into another crystal's structure, with its cell estimated from like compounds, by learned potentials and a fit to DFT's volumes"}, "ground_state": {"method": "r²SCAN", "program": "dft", "energy_above_hull_meV_per_atom": 7, "magnetic_order": "antiferromagnetic"}, "notes_on_the_results": {"notes": ["It isn't an altermagnet, since a translation takes one spin's atoms to the other's, which makes the two spins' bands the same at every k-point. None of the orders that were searched is one."]}}